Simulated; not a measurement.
{"subject": "Diffusion of Ga along the Σ5 (310)[001] symmetric tilt boundary of Cu (fcc)", "series": ["Solutes and the host's own atoms diffusing along the Σ5 (310)[001] symmetric tilt boundary of Cu (fcc), in which the moving element changes", "Diffusion of Ga along grain boundaries of Cu (fcc), in which the boundary changes", "Diffusion of Ga along the Σ5 (310)[001] symmetric tilt boundary of metals, in which the host changes"], "method": "Plane-wave PAW r²SCAN, at a cutoff of 450 eV, with no spin–orbit coupling, zero-point energy, tunnelling or entropy. The periodic cell has 160 sites and one defect, 9.1 Å from its images. Its size is fixed, as are the atoms at its second boundary, 11.6 Å away. The perfect crystal's cell has 108 sites, and meshes that are about as dense. A learned potential proposed the defect's forms and the hops between them, some of several atoms at once, within about 4.5 Å of the boundary. An optimiser of ours then relaxed on r²SCAN's forces the forms that might be lowest, and the forms and saddles of the lowest routes, aiming at 0.03 eV/Å, on 4 k-points and with a Gaussian smearing of 0.25 eV. Those runs had no spin. It passed by those of the host's hops that the potential, corrected by the case's DFT results, put about 0.3 eV or more under their route's top. Hops in which atoms pass from site to site in a ring round the cell were left out. Each relaxed hop was traced from end to end, in steps that move no atom by more than about 1 Å, so a short one may have no points but its ends and its top. No frequencies were calculated. Each energy is a single point on 32 k-points, with a search for lower electronic states, extrapolated from a smearing of 0.15 eV. There the program solves a few k-points and interpolates to the rest, and the search's trials take a coarser mesh. The other methods are such single points on r²SCAN's deciding structures, on 32 k-points, scaled to their own volume of Cu: PBEsol (360 eV, lengths × 0.9964) and RPBE (360 eV, lengths × 1.0269). Lengths, charges and moments are r²SCAN's. A route is a chain of hops that carries Ga on without end, at least partly along the named direction, and its migration barrier is its highest point over that defect's lowest form. A guest and its vacancy or extra atom travel together, within about half the cell's width, so routes on which they part are left out. Each activation energy counts from the lowest state in its own cell, so where the boundary binds the mover it can have a higher one than the crystal and still carry more. An activation energy adds the cost of forming that defect from the lowest state of Ga in the same cell, with the host's atoms taken from or given to the perfect crystal.", "known_errors": "In random cases without a gap, a second search, twice as hard and on another potential, changed the easiest direction's value by 0.03 eV on average (2% of the mean value), and by over 0.1 eV in 4 of 32, and the other direction's by 0.02 eV on average (1% of the mean value), and by over 0.1 eV in 3 of 32. In tests, mostly of metals' grain boundaries, a new search in a cell of about twice the area changed the easiest direction's value by 0.15 eV on average (8% of the mean value), and by over 0.1 eV in 7 of 12, and the other direction's by 0.13 eV on average (6% of the mean value), and by over 0.1 eV in 3 of 11. One ordered boundary or interface at 0 K isn't a real one, which is more disordered and has many routes.", "lab_check": "This sort missed its lab check, of activation energies in metals. Differences between guests in one metal were off by 0.41 eV, or 148% of their measured size. Differences between metals' self-diffusion were off by 0.50 eV, or 54% of their measured size. Most guests' measurements are of the triple product, which includes segregation, and were compared with the route's top over the guest in the perfect crystal. The median of three of our higher-energy boundaries stood for a polycrystal. Each was taken in its easiest direction, though a real polycrystal needs the harder ones too.", "clean_boundary": {"method": "r²SCAN", "crystal": "fcc", "sigma": 5, "disorientation_deg": 36.87, "energy_J_m2": 0.972, "excess_volume_A": 0.33, "work_of_separation_J_m2": 2.82, "roomiest_hole_radius_A": 2.03, "roomiest_hole_radius_in_the_bulk_A": 1.79, "repeat_in_coincidence_cells": 1, "found_by": "A search of 1,189 trials on interatomic potentials, ranked by the learned PET-MAD, varied the grains' slide, the boundary's number of atoms and its repeat, at the crystal's composition. r²SCAN relaxed the lowest candidates, and this is the lowest of those that ended soundly, or the simplest that ties with it."}, "in_the_perfect_crystal": [{"defect": "Ga on a site", "searched": {"PET-MAD": {"starts": 5, "forms": 1}, "r²SCAN": {"forms": 1}}, "forms": [{"form": "A", "Ga": {"neighbours_A": {"Cu": [2.55, 2.55, 2.55, 2.55, 2.55, 2.55, 2.55, 2.55, 2.55, 2.55, 2.55, 2.55]}, "next_atom_beyond_those_A": 3.59, "Voronoi_volume_A3": 11.7, "from_the_nearest_Cu_site_A": 0.0, "Bader_charge_e": 0.27}, "over_the_lowest_form_eV": {"r²SCAN": 0.0}}], "lowest_form_over_the_lowest_state_of_Ga_here_eV": {"r²SCAN": 0.0, "PBEsol": 0.0, "RPBE": 0.0}}, {"defect": "Ga in place of Cu, with one Cu vacancy", "searched": {"PET-MAD": {"starts": 20, "forms": 8, "paths": 22}, "r²SCAN": {"forms": 4, "paths": 2, "further_tops_looked_at": 4}}, "forms": [{"form": "A", "Ga": {"neighbours_A": {"Cu": [2.5, 2.5, 2.5, 2.5, 2.54, 2.54, 2.58, 2.58, 2.58, 2.58, 2.61]}, "next_atom_beyond_those_A": 3.5, "Voronoi_volume_A3": 12.6, "from_the_nearest_Cu_site_A": 0.08, "Bader_charge_e": 0.27}, "emptiest_Cu_site_before_it_was_emptied": {"neighbours_A": {"Cu": [2.53, 2.53, 2.53, 2.53, 2.53, 2.53, 2.53, 2.53, 2.53, 2.53, 2.53, 2.53]}, "next_atom_beyond_those_A": 3.58, "Voronoi_volume_A3": 11.4}, "nearest_atom_to_that_site_now_A": 2.45, "Ga_to_that_A": 2.45, "over_the_lowest_form_eV": {"r²SCAN": 0.0}}, {"form": "B", "Ga": {"neighbours_A": {"Cu": [2.54, 2.55, 2.55, 2.55, 2.55, 2.55, 2.55, 2.55, 2.55, 2.55, 2.56, 2.56]}, "next_atom_beyond_those_A": 3.57, "Voronoi_volume_A3": 11.7, "from_the_nearest_Cu_site_A": 0.02, "Bader_charge_e": 0.27}, "emptiest_Cu_site_before_it_was_emptied": {"neighbours_A": {"Cu": [2.53, 2.53, 2.53, 2.53, 2.53, 2.53, 2.53, 2.53, 2.53, 2.53, 2.53, 2.53]}, "next_atom_beyond_those_A": 3.58, "Voronoi_volume_A3": 11.4}, "nearest_atom_to_that_site_now_A": 2.48, "Ga_to_that_A": 4.37, "over_the_lowest_form_eV": {"r²SCAN": 0.13}}], "lowest_form_over_the_lowest_state_of_Ga_here_eV": {"r²SCAN": 1.04, "PBEsol": 1.13, "RPBE": 0.9}, "main_hops": [{"hop": 1, "between_forms": ["A", "A"], "atoms_that_move_A": [["Ga", 2.37]], "Ga_at_the_top": {"neighbours_A": {"Cu": [2.34, 2.34, 2.34, 2.34, 2.74, 2.74, 2.75, 2.75]}, "next_atom_beyond_those_A": 3.32, "Voronoi_volume_A3": 14.6, "Bader_charge_e": 0.36}, "top_over_its_two_ends_eV": {"r²SCAN": [0.57, 0.57]}, "top_over_the_lowest_form_eV": {"r²SCAN": 0.57}}, {"hop": 2, "between_forms": ["A", "B"], "atoms_that_move_A": [["Cu", 2.46]], "Cu_at_the_top": {"neighbours_A": {"Cu": [2.33, 2.34, 2.34, 2.34, 2.71, 2.72, 2.72, 2.74]}, "next_atom_beyond_those_A": 3.26, "Voronoi_volume_A3": 14.4, "Bader_charge_e": 0.08}, "top_over_its_two_ends_eV": {"r²SCAN": [0.83, 0.71]}, "top_over_the_lowest_form_eV": {"r²SCAN": 0.83}}], "lowest_route_in_any_direction": {"hops_in_a_repeat": 7, "repeat_A": 2.53, "highest_hop": 2, "migration_barrier_eV": {"r²SCAN": 0.83, "PBEsol": 0.84, "RPBE": 0.71}}}, {"defect": "Ga as an interstitial, or on a site beside an interstitial Cu atom", "not_calculated": "The learned potential put this defect's forms, and any routes that it found, over 1 eV above another's."}], "at_the_boundary": [{"defect": "Ga on a site", "searched": {"PET-MAD": {"starts": 25, "forms": 9}, "r²SCAN": {"forms": 5}}, "forms": [{"form": "A", "Ga": {"height_A": 1.12, "neighbours_A": {"Cu": [2.31, 2.45, 2.47, 2.47, 2.48, 2.54, 2.56, 2.56, 2.67, 2.68]}, "next_atom_beyond_those_A": 3.47, "Voronoi_volume_A3": 12.4, "from_the_nearest_Cu_site_A": 0.03, "Bader_charge_e": 0.23}, "over_the_lowest_form_eV": {"r²SCAN": 0.0}}, {"form": "B", "Ga": {"height_A": 0.0, "neighbours_A": {"Cu": [2.43, 2.43, 2.46, 2.46, 2.46, 2.46, 2.57, 2.57, 2.58, 2.58]}, "next_atom_beyond_those_A": 3.49, "Voronoi_volume_A3": 11.9, "from_the_nearest_Cu_site_A": 0.05, "Bader_charge_e": 0.17}, "over_the_lowest_form_eV": {"r²SCAN": 0.01}}, {"form": "C", "Ga": {"height_A": 0.0, "neighbours_A": {"Cu": [2.58, 2.58, 2.64, 2.64, 2.64, 2.64, 2.86, 2.86, 2.86, 2.87, 2.87, 2.87, 2.91, 2.91]}, "next_atom_beyond_those_A": 3.6, "Voronoi_volume_A3": 14.4, "from_the_nearest_Cu_site_A": 0.03, "Bader_charge_e": 0.33}, "over_the_lowest_form_eV": {"r²SCAN": 0.04}}], "lowest_form_over_the_lowest_state_of_Ga_here_eV": {"r²SCAN": 0.0, "PBEsol": 0.0, "RPBE": 0.0}}, {"defect": "Ga in place of Cu, with one Cu vacancy", "searched": {"PET-MAD": {"starts": 202, "forms": 176, "paths": 318}, "r²SCAN": {"forms": 21, "paths": 18, "further_tops_looked_at": 12}}, "forms": [{"form": "A", "Ga": {"height_A": 0.69, "neighbours_A": {"Cu": [2.46, 2.56, 2.56, 2.56, 2.62, 2.63, 2.67, 2.68, 2.79]}, "next_atom_beyond_those_A": 3.32, "Voronoi_volume_A3": 15.3, "from_the_nearest_Cu_site_A": 0.46, "Bader_charge_e": 0.26}, "emptiest_Cu_site_before_it_was_emptied": {"height_A": 1.15, "neighbours_A": {"Cu": [2.29, 2.42, 2.44, 2.44, 2.44, 2.51, 2.52, 2.52, 2.65, 2.65]}, "next_atom_beyond_those_A": 3.43, "Voronoi_volume_A3": 11.9}, "nearest_atom_to_that_site_now_A": 1.84, "Ga_to_that_A": 1.84, "over_the_lowest_form_eV": {"r²SCAN": 0.0}}, {"form": "B", "Ga": {"height_A": 0.02, "neighbours_A": {"Cu": [2.4, 2.42, 2.42, 2.43, 2.43, 2.43, 2.52, 2.56, 2.56]}, "next_atom_beyond_those_A": 3.41, "Voronoi_volume_A3": 12.0, "from_the_nearest_Cu_site_A": 0.09, "Bader_charge_e": 0.14}, "emptiest_Cu_site_before_it_was_emptied": {"height_A": 1.15, "neighbours_A": {"Cu": [2.29, 2.42, 2.44, 2.44, 2.44, 2.51, 2.52, 2.52, 2.65, 2.65]}, "next_atom_beyond_those_A": 3.43, "Voronoi_volume_A3": 11.9}, "nearest_atom_to_that_site_now_A": 1.95, "Ga_to_that_A": 2.58, "over_the_lowest_form_eV": {"r²SCAN": 0.03}}, {"form": "C", "Ga": {"height_A": 1.48, "neighbours_A": {"Cu": [2.4, 2.43, 2.5, 2.51, 2.53, 2.57, 2.63, 2.64, 2.66]}, "next_atom_beyond_those_A": 2.94, "Voronoi_volume_A3": 13.6, "from_the_nearest_Cu_site_A": 0.14, "Bader_charge_e": 0.31}, "emptiest_Cu_site_before_it_was_emptied": {"height_A": 1.15, "neighbours_A": {"Cu": [2.29, 2.42, 2.44, 2.44, 2.44, 2.51, 2.52, 2.52, 2.65, 2.65]}, "next_atom_beyond_those_A": 3.43, "Voronoi_volume_A3": 11.9}, "nearest_atom_to_that_site_now_A": 1.94, "Ga_to_that_A": 2.39, "over_the_lowest_form_eV": {"r²SCAN": 0.11}}, {"form": "D", "Ga": {"height_A": 1.11, "neighbours_A": {"Cu": [2.28, 2.45, 2.47, 2.47, 2.47, 2.49, 2.49, 2.66, 2.66]}, "next_atom_beyond_those_A": 3.48, "Voronoi_volume_A3": 12.8, "from_the_nearest_Cu_site_A": 0.05, "Bader_charge_e": 0.2}, "emptiest_Cu_site_before_it_was_emptied": {"height_A": 0.0, "neighbours_A": {"Cu": [2.41, 2.41, 2.43, 2.43, 2.43, 2.43, 2.51, 2.51, 2.56, 2.56]}, "next_atom_beyond_those_A": 3.46, "Voronoi_volume_A3": 11.4}, "nearest_atom_to_that_site_now_A": 2.29, "Ga_to_that_A": 2.47, "over_the_lowest_form_eV": {"r²SCAN": 0.19}}, {"form": "E", "Ga": {"height_A": 1.87, "neighbours_A": {"Cu": [2.42, 2.46, 2.46, 2.61, 2.61, 2.61, 2.67, 2.67, 2.71, 2.71, 2.76]}, "next_atom_beyond_those_A": 3.5, "Voronoi_volume_A3": 13.4, "from_the_nearest_Cu_site_A": 0.24, "Bader_charge_e": 0.25}, "emptiest_Cu_site_before_it_was_emptied": {"height_A": 0.0, "neighbours_A": {"Cu": [2.41, 2.41, 2.43, 2.43, 2.43, 2.43, 2.51, 2.51, 2.56, 2.56]}, "next_atom_beyond_those_A": 3.46, "Voronoi_volume_A3": 11.4}, "nearest_atom_to_that_site_now_A": 2.2, "Ga_to_that_A": 2.2, "over_the_lowest_form_eV": {"r²SCAN": 0.26}}, {"form": "F", "Ga": {"height_A": 1.14, "neighbours_A": {"Cu": [2.3, 2.42, 2.44, 2.47, 2.48, 2.51, 2.56, 2.63, 2.84]}, "next_atom_beyond_those_A": 3.43, "Voronoi_volume_A3": 13.5, "from_the_nearest_Cu_site_A": 0.11, "Bader_charge_e": 0.24}, "emptiest_Cu_site_before_it_was_emptied": {"height_A": 1.56, "neighbours_A": {"Cu": [2.43, 2.43, 2.52, 2.52, 2.53, 2.53, 2.53, 2.55, 2.55, 2.56, 2.82, 3.13]}, "next_atom_beyond_those_A": 3.55, "Voronoi_volume_A3": 12.2}, "nearest_atom_to_that_site_now_A": 2.21, "Ga_to_that_A": 2.42, "over_the_lowest_form_eV": {"r²SCAN": 0.32}}, {"form": "G", "Ga": {"height_A": 1.61, "neighbours_A": {"Cu": [2.42, 2.43, 2.46, 2.46, 2.49, 2.5, 2.5, 2.55, 2.55, 2.81]}, "next_atom_beyond_those_A": 3.17, "Voronoi_volume_A3": 12.4, "from_the_nearest_Cu_site_A": 0.14, "Bader_charge_e": 0.26}, "emptiest_Cu_site_before_it_was_emptied": {"height_A": 2.71, "neighbours_A": {"Cu": [2.44, 2.44, 2.5, 2.51, 2.51, 2.52, 2.52, 2.54, 2.56, 2.56, 2.56, 2.89]}, "next_atom_beyond_those_A": 3.55, "Voronoi_volume_A3": 11.6}, "nearest_atom_to_that_site_now_A": 2.13, "Ga_to_that_A": 2.67, "over_the_lowest_form_eV": {"r²SCAN": 0.46}}, {"form": "H", "Ga": {"height_A": 2.06, "neighbours_A": {"Cu": [2.43, 2.45, 2.5, 2.51, 2.54, 2.54, 2.57, 2.58, 2.58, 2.58, 2.9, 2.91]}, "next_atom_beyond_those_A": 3.52, "Voronoi_volume_A3": 12.1, "from_the_nearest_Cu_site_A": 0.05, "Bader_charge_e": 0.27}, "emptiest_Cu_site_before_it_was_emptied": {"height_A": 2.1, "neighbours_A": {"Cu": [2.41, 2.42, 2.51, 2.51, 2.53, 2.53, 2.55, 2.55, 2.55, 2.55, 2.83, 2.83]}, "next_atom_beyond_those_A": 3.56, "Voronoi_volume_A3": 11.8}, "nearest_atom_to_that_site_now_A": 2.05, "Ga_to_that_A": 4.16, "over_the_lowest_form_eV": {"r²SCAN": 0.61}}], "lowest_form_over_the_lowest_state_of_Ga_here_eV": {"r²SCAN": 0.58, "PBEsol": 0.59, "RPBE": 0.47}, "main_hops": [{"hop": 1, "between_forms": ["F", "C"], "atoms_that_move_A": [["Ga", 2.3]], "Ga_at_the_top": {"height_A": 1.1, "neighbours_A": {"Cu": [2.33, 2.34, 2.41, 2.42, 2.58, 2.73, 2.75, 2.84]}, "next_atom_beyond_those_A": 2.96, "Voronoi_volume_A3": 14.4, "Bader_charge_e": 0.28}, "top_over_its_two_ends_eV": {"r²SCAN": [0.06, 0.27]}, "top_over_the_lowest_form_eV": {"r²SCAN": 0.38}}, {"hop": 2, "between_forms": ["D", "F"], "atoms_that_move_A": [["Cu", 2.16]], "Cu_at_the_top": {"height_A": 0.57, "neighbours_A": {"Cu": [2.38, 2.42, 2.54, 2.56, 2.64, 2.7, 2.85], "Ga": [2.4]}, "next_atom_beyond_those_A": 3.06, "Voronoi_volume_A3": 14.8, "Bader_charge_e": 0.04}, "top_over_its_two_ends_eV": {"r²SCAN": [0.36, 0.23]}, "top_over_the_lowest_form_eV": {"r²SCAN": 0.56}}, {"hop": 3, "between_forms": ["D", "B"], "atoms_that_move_A": [["Ga", 2.54]], "Ga_at_the_top": {"height_A": 0.61, "neighbours_A": {"Cu": [2.27, 2.32, 2.32, 2.59, 2.64, 2.64, 2.65]}, "next_atom_beyond_those_A": 3.06, "Voronoi_volume_A3": 14.4, "Bader_charge_e": 0.3}, "top_over_its_two_ends_eV": {"r²SCAN": [0.4, 0.57]}, "top_over_the_lowest_form_eV": {"r²SCAN": 0.6}}, {"hop": 4, "between_forms": ["C", "G"], "atoms_that_move_A": [["Cu", 2.08]], "Cu_at_the_top": {"height_A": 1.75, "neighbours_A": {"Cu": [2.31, 2.43, 2.48, 2.5, 2.7, 2.76, 2.79], "Ga": [2.43]}, "next_atom_beyond_those_A": 3.16, "Voronoi_volume_A3": 14.4, "Bader_charge_e": -0.0}, "top_over_its_two_ends_eV": {"r²SCAN": [0.52, 0.17]}, "top_over_the_lowest_form_eV": {"r²SCAN": 0.63}}, {"hop": 5, "between_forms": ["one that isn't listed", "one that isn't listed"], "atoms_that_move_A": [["Cu", 2.0]], "Cu_at_the_top": {"height_A": 0.95, "neighbours_A": {"Cu": [2.37, 2.38, 2.44, 2.45, 2.47]}, "next_atom_beyond_those_A": 2.92, "Voronoi_volume_A3": 14.5, "Bader_charge_e": 0.05}, "top_over_the_lowest_form_eV": {"r²SCAN": 0.69}}, {"hop": 6, "between_forms": ["A", "one that isn't listed"], "atoms_that_move_A": [["Cu", 2.32], ["Cu", 2.32]], "Cu_at_the_top": {"height_A": 1.2, "neighbours_A": {"Ga": [2.3], "Cu": [2.38, 2.39, 2.45, 2.48, 2.55, 2.55, 2.64, 2.74, 2.74]}, "next_atom_beyond_those_A": 3.32, "Voronoi_volume_A3": 12.3, "Bader_charge_e": -0.11}, "top_over_the_lowest_form_eV": {"r²SCAN": 0.72}}, {"hop": 7, "between_forms": ["E", "H"], "atoms_that_move_A": [["Cu", 1.96]], "Cu_at_the_top": {"height_A": 0.9, "neighbours_A": {"Cu": [2.36, 2.37, 2.44, 2.44, 2.49]}, "next_atom_beyond_those_A": 2.78, "Voronoi_volume_A3": 14.4, "Bader_charge_e": 0.03}, "top_over_its_two_ends_eV": {"r²SCAN": [0.5, 0.15]}, "top_over_the_lowest_form_eV": {"r²SCAN": 0.76}}], "lowest_route_along_[001]": {"hops_in_a_repeat": 6, "repeat_A": {"[001]": 3.58, "[1-30]": 0.0}, "highest_hop": 4, "migration_barrier_eV": {"r²SCAN": 0.63, "PBEsol": 0.68, "RPBE": 0.56}}, "lowest_route_along_[1-30]": {"hops_in_a_repeat": 17, "repeat_A": {"[001]": 0.0, "[1-30]": 5.65}, "highest_hop": 7, "migration_barrier_eV": {"r²SCAN": 0.76, "PBEsol": 0.8, "RPBE": 0.68}}}, {"defect": "Ga as an interstitial, or on a site beside an interstitial Cu atom", "searched": {"PET-MAD": {"starts": 143, "forms": 44, "paths": 359}, "r²SCAN": {"forms": 15, "paths": 11, "further_tops_looked_at": 2}}, "forms": [{"form": "A", "Ga": {"height_A": 1.13, "neighbours_A": {"Cu": [2.32, 2.43, 2.47, 2.49, 2.49, 2.5, 2.57, 2.57, 2.65, 2.68]}, "next_atom_beyond_those_A": 3.32, "Voronoi_volume_A3": 12.4, "from_the_nearest_Cu_site_A": 0.08, "Bader_charge_e": 0.24}, "Cu_atom_farthest_off_a_site": {"height_A": 0.02, "neighbours_A": {"Cu": [2.3, 2.31, 2.31, 2.34, 2.34, 2.35, 2.35, 2.51, 2.52, 2.75, 2.81]}, "next_atom_beyond_those_A": 3.71, "Voronoi_volume_A3": 10.2, "from_the_nearest_Cu_site_A": 1.96}, "Ga_to_that_A": 5.45, "host_atoms_well_off_their_sites": 1, "over_the_lowest_form_eV": {"r²SCAN": 0.0}}, {"form": "B", "Ga": {"height_A": 0.0, "neighbours_A": {"Cu": [2.43, 2.43, 2.46, 2.46, 2.46, 2.48, 2.48, 2.52, 2.52, 2.57]}, "next_atom_beyond_those_A": 3.48, "Voronoi_volume_A3": 11.7, "from_the_nearest_Cu_site_A": 0.07, "Bader_charge_e": 0.19}, "Cu_atom_farthest_off_a_site": {"height_A": 0.01, "neighbours_A": {"Cu": [2.3, 2.3, 2.31, 2.34, 2.34, 2.35, 2.35, 2.51, 2.51, 2.76, 2.8]}, "next_atom_beyond_those_A": 3.73, "Voronoi_volume_A3": 10.2, "from_the_nearest_Cu_site_A": 1.97}, "Ga_to_that_A": 4.26, "host_atoms_well_off_their_sites": 1, "over_the_lowest_form_eV": {"r²SCAN": 0.03}}, {"form": "C", "Ga": {"height_A": 0.01, "neighbours_A": {"Cu": [2.53, 2.57, 2.59, 2.6, 2.61, 2.63, 2.78, 2.8, 2.81, 2.81, 2.89, 2.89, 3.02, 3.05]}, "next_atom_beyond_those_A": 3.54, "Voronoi_volume_A3": 14.0, "from_the_nearest_Cu_site_A": 0.1, "Bader_charge_e": 0.32}, "Cu_atom_farthest_off_a_site": {"height_A": 0.03, "neighbours_A": {"Cu": [2.3, 2.31, 2.31, 2.34, 2.35, 2.35, 2.35, 2.52, 2.52, 2.74, 2.82]}, "next_atom_beyond_those_A": 3.74, "Voronoi_volume_A3": 10.3, "from_the_nearest_Cu_site_A": 1.95}, "Ga_to_that_A": 4.16, "host_atoms_well_off_their_sites": 1, "over_the_lowest_form_eV": {"r²SCAN": 0.05}}, {"form": "D", "Ga": {"height_A": 1.13, "neighbours_A": {"Cu": [2.35, 2.36, 2.37, 2.43, 2.45, 2.55, 2.58, 2.59, 2.59]}, "next_atom_beyond_those_A": 2.97, "Voronoi_volume_A3": 12.2, "from_the_nearest_Cu_site_A": 0.3, "Bader_charge_e": 0.27}, "Cu_atom_farthest_off_a_site": {"height_A": 0.07, "neighbours_A": {"Cu": [2.3, 2.32, 2.33, 2.34, 2.36, 2.36, 2.52, 2.53, 2.69, 2.89], "Ga": [2.37]}, "next_atom_beyond_those_A": 3.74, "Voronoi_volume_A3": 10.4, "from_the_nearest_Cu_site_A": 1.96}, "Ga_to_that_A": 2.37, "host_atoms_well_off_their_sites": 1, "over_the_lowest_form_eV": {"r²SCAN": 0.08}}, {"form": "E", "Ga": {"height_A": 0.03, "neighbours_A": {"Cu": [2.33, 2.33, 2.34, 2.36, 2.36, 2.37, 2.37, 2.54, 2.55, 2.75, 2.83]}, "next_atom_beyond_those_A": 3.76, "Voronoi_volume_A3": 10.5, "from_the_nearest_Cu_site_A": 1.95, "Bader_charge_e": 0.21}, "over_the_lowest_form_eV": {"r²SCAN": 0.22}}, {"form": "F", "Ga": {"height_A": 1.29, "neighbours_A": {"Cu": [2.4, 2.52, 2.52, 2.53, 2.55, 2.61, 2.62, 2.68, 2.84]}, "next_atom_beyond_those_A": 3.11, "Voronoi_volume_A3": 14.2, "from_the_nearest_Cu_site_A": 1.26, "Bader_charge_e": 0.31}, "Cu_atom_farthest_off_a_site": {"height_A": 0.36, "neighbours_A": {"Cu": [2.28, 2.33, 2.39, 2.44, 2.44, 2.45, 2.46, 2.53, 2.62], "Ga": [2.55]}, "next_atom_beyond_those_A": 3.24, "Voronoi_volume_A3": 11.3, "from_the_nearest_Cu_site_A": 1.89}, "Ga_to_that_A": 2.55, "host_atoms_well_off_their_sites": 3, "over_the_lowest_form_eV": {"r²SCAN": 0.59}}], "lowest_form_over_the_lowest_state_of_Ga_here_eV": {"r²SCAN": 0.31, "PBEsol": 0.31, "RPBE": 0.28}, "main_hops": [{"hop": 1, "between_forms": ["E", "D"], "atoms_that_move_A": [["Cu", 1.99], ["Ga", 1.94]], "Ga_at_the_top": {"height_A": 0.44, "neighbours_A": {"Cu": [2.32, 2.34, 2.35, 2.43, 2.43, 2.49, 2.53, 2.57, 2.65, 2.88, 3.0]}, "next_atom_beyond_those_A": 3.32, "Voronoi_volume_A3": 11.7, "Bader_charge_e": 0.25}, "top_over_its_two_ends_eV": {"r²SCAN": [0.17, 0.32]}, "top_over_the_lowest_form_eV": {"r²SCAN": 0.39}}, {"hop": 2, "between_forms": ["D", "D"], "atoms_that_move_A": [["Cu", 2.14], ["Cu", 2.14]], "Cu_at_the_top": {"height_A": 0.54, "neighbours_A": {"Cu": [2.31, 2.37, 2.39, 2.45, 2.51, 2.52, 2.63, 2.79, 2.8], "Ga": [2.32]}, "next_atom_beyond_those_A": 3.0, "Voronoi_volume_A3": 11.8, "Bader_charge_e": -0.08}, "top_over_its_two_ends_eV": {"r²SCAN": [0.39, 0.39]}, "top_over_the_lowest_form_eV": {"r²SCAN": 0.47}}, {"hop": 3, "between_forms": ["one that isn't listed", "one that isn't listed"], "atoms_that_move_A": [["Cu", 1.43], ["Cu", 1.28], ["Ga", 1.22], ["Cu", 0.83]], "Ga_at_the_top": {"height_A": 1.61, "neighbours_A": {"Cu": [2.38, 2.39, 2.4, 2.43, 2.45, 2.45, 2.46, 2.65, 2.73, 2.91]}, "next_atom_beyond_those_A": 3.07, "Voronoi_volume_A3": 12.1, "Bader_charge_e": 0.25}, "top_over_the_lowest_form_eV": {"r²SCAN": 0.64}}, {"hop": 4, "between_forms": ["E", "one that isn't listed"], "atoms_that_move_A": [["Cu", 1.4], ["Cu", 1.32], ["Cu", 1.23], ["Ga", 0.97]], "Ga_at_the_top": {"height_A": 0.69, "neighbours_A": {"Cu": [2.37, 2.4, 2.43, 2.44, 2.5, 2.51, 2.56, 2.57, 2.6, 2.73, 3.03, 3.05]}, "next_atom_beyond_those_A": 3.51, "Voronoi_volume_A3": 12.0, "Bader_charge_e": 0.28}, "top_over_the_lowest_form_eV": {"r²SCAN": 0.67}}, {"hop": 5, "between_forms": ["F", "one that isn't listed"], "atoms_that_move_A": [["Cu", 1.62], ["Cu", 1.08]], "Cu_at_the_top": {"height_A": 0.79, "neighbours_A": {"Cu": [2.3, 2.33, 2.35, 2.42, 2.43, 2.47, 2.58, 2.77]}, "next_atom_beyond_those_A": 2.93, "Voronoi_volume_A3": 12.5, "Bader_charge_e": -0.02}, "top_over_the_lowest_form_eV": {"r²SCAN": 0.68}}, {"hop": 6, "between_forms": ["F", "D"], "atoms_that_move_A": [["Cu", 1.83], ["Cu", 1.62], ["Ga", 1.23]], "Ga_at_the_top": {"height_A": 1.2, "neighbours_A": {"Cu": [2.33, 2.43, 2.43, 2.53, 2.54, 2.6, 2.73, 2.78, 2.96, 2.97]}, "next_atom_beyond_those_A": 3.07, "Voronoi_volume_A3": 13.6, "Bader_charge_e": 0.31}, "top_over_its_two_ends_eV": {"r²SCAN": [0.13, 0.65]}, "top_over_the_lowest_form_eV": {"r²SCAN": 0.72}}], "lowest_route_along_[001]": {"hops_in_a_repeat": 3, "repeat_A": {"[001]": 3.58, "[1-30]": 0.0}, "highest_hop": 2, "migration_barrier_eV": {"r²SCAN": 0.47, "PBEsol": 0.46, "RPBE": 0.4}}, "lowest_route_along_[1-30]": {"highest_hop": 6, "migration_barrier_eV": {"r²SCAN": 0.72, "PBEsol": 0.72, "RPBE": 0.61}}}], "result": {"in the perfect crystal": {"carried_in_r²SCAN_by": "Ga in place of Cu, with one Cu vacancy", "activation_energy_eV": {"r²SCAN": 1.87, "PBEsol": 1.97, "RPBE": 1.61}}, "along [001]": {"carried_in_r²SCAN_by": "Ga as an interstitial, or on a site beside an interstitial Cu atom", "activation_energy_eV": {"r²SCAN": 0.78, "PBEsol": 0.77, "RPBE": 0.68}}, "along [1-30]": {"carried_in_r²SCAN_by": "Ga as an interstitial, or on a site beside an interstitial Cu atom", "activation_energy_eV": {"r²SCAN": 1.03, "PBEsol": 1.03, "RPBE": 0.88}}, "segregation_energy_eV_negative_if_bound": {"r²SCAN": -0.19, "PBEsol": -0.21, "RPBE": -0.17}, "easiest_top_over_the_lowest_state_in_the_perfect_crystal_eV": {"r²SCAN": 0.59, "PBEsol": 0.56, "RPBE": 0.51}, "easiest_direction_less_the_perfect_crystal_eV": {"r²SCAN": -1.09, "PBEsol": -1.2, "RPBE": -0.94}, "agreement": "The methods agree on the sign. In r²SCAN, PBEsol and RPBE the activation energy is lower along the boundary. They span 0.26 eV, or 22% of the largest.", "with_the_segregation_energy_counted": {"about": "That difference plus the segregation energy is the change in the activation energy of the flux of Ga, while it's dilute and in equilibrium with the perfect crystal. A strongly bound one soon fills its sites, and then gains less.", "easiest_direction_less_the_perfect_crystal_eV": {"r²SCAN": -1.28, "PBEsol": -1.41, "RPBE": -1.11}, "agreement": "The methods agree on the sign. In r²SCAN, PBEsol and RPBE that flux has a lower activation energy along the boundary. They span 0.30 eV, or 21% of the largest."}, "log10_rates": {"about": "The common logarithm of (kT/h) exp(−E/kT), per second, with that activation energy as E. The prefactor is assumed, and entropies and correlation are left out, so it may be off by a few powers of ten.", "at_100_C": {"easiest direction": {"r²SCAN": 2.4, "PBEsol": 2.5, "RPBE": 3.7, "spread": 1.3}, "perfect crystal": {"r²SCAN": -12.4, "PBEsol": -13.7, "RPBE": -8.9, "spread": 4.8}}, "at_400_C": {"easiest direction": {"r²SCAN": 7.3, "PBEsol": 7.4, "RPBE": 8.1, "spread": 0.8}, "perfect crystal": {"r²SCAN": -0.9, "PBEsol": -1.6, "RPBE": 1.1, "spread": 2.7}}}}, "structures": {"of": "Ga as an interstitial, or on a site beside an interstitial Cu atom, at the boundary, relaxed in r²SCAN", "cell_A": [[7.1513, 5.6536, 0.0], [-7.1513, 5.6536, 0.0], [0.0, 0.0, 23.2678]], "boundary_at_z_A": 11.63, "symbols": "Cu Cu Cu Cu Cu Cu Cu Cu Cu Cu Cu Cu Cu Cu Cu Cu Cu Cu Cu Cu Cu Cu Cu Cu Cu Cu Cu Cu Cu Cu Cu Cu Cu Cu Cu Cu Cu Cu Cu Cu Cu Cu Cu Cu Cu Cu Cu Cu Cu Cu Cu Cu Cu Cu Cu Cu Cu Cu Cu Cu Cu Cu Cu Cu Cu Cu Cu Cu Cu Cu Cu Cu Cu Cu Cu Cu Cu Cu Cu Cu Cu Cu Cu Cu Cu Cu Cu Cu Cu Cu Cu Cu Cu Cu Cu Cu Cu Cu Cu Cu Cu Cu Cu Cu Cu Cu Cu Cu Cu Cu Cu Cu Cu Cu Cu Cu Cu Cu Cu Cu Cu Cu Cu Cu Cu Cu Cu Cu Cu Cu Cu Cu Cu Cu Cu Cu Cu Cu Cu Cu Cu Cu Cu Cu Cu Cu Cu Cu Cu Cu Cu Cu Cu Cu Cu Cu Cu Cu Cu Cu Ga", "lowest_form_A": [[-0.89, 10.37, 0.0], [-2.68, 6.55, 0.0], [-2.68, 8.78, 1.15], [-0.89, 7.06, 1.56], [-0.89, 7.06, 21.7], [-2.68, 8.78, 22.12], [2.68, 4.71, 0.0], [0.89, 0.9, 0.0], [0.89, 3.13, 1.15], [2.68, 1.4, 1.56], [2.68, 1.4, 21.7], [0.89, 3.13, 22.12], [2.68, 10.37, 0.0], [0.89, 6.55, 0.0], [0.89, 8.78, 1.15], [2.68, 7.06, 1.56], [2.68, 7.06, 21.7], [0.89, 8.78, 22.12], [6.26, 10.37, 0.0], [4.47, 6.55, 0.0], [4.47, 8.78, 1.15], [6.26, 7.06, 1.56], [6.26, 7.06, 21.7], [4.47, 8.78, 22.12], [-2.68, 11.01, 2.09], [-0.89, 9.35, 2.69], [-2.68, 7.61, 3.27], [-0.88, 5.93, 3.81], [-2.68, 9.89, 4.37], [-0.89, 8.2, 4.94], [-2.68, 6.5, 5.48], [-0.91, 10.46, 6.08], [-2.68, 8.75, 6.64], [-0.9, 7.05, 7.18], [-2.68, 11.03, 7.81], [-0.91, 9.34, 8.32], [-2.69, 7.57, 8.92], [-0.84, 5.93, 9.47], [-2.69, 9.86, 10.08], [-2.71, 6.61, 11.7], [-0.83, 10.34, 11.64], [-0.85, 8.15, 12.82], [-2.68, 9.84, 13.2], [-0.86, 5.94, 13.78], [-2.68, 7.57, 14.35], [-0.9, 9.33, 14.96], [-2.68, 11.02, 15.46], [-0.9, 7.05, 16.08], [-2.68, 8.75, 16.63], [-0.9, 10.45, 17.2], [-2.68, 6.49, 17.78], [-0.89, 8.19, 18.32], [-2.68, 9.89, 18.9], [-0.89, 5.93, 19.46], [-2.68, 7.61, 20.0], [-0.89, 9.35, 20.58], [-2.68, 11.01, 21.18], [0.9, 5.36, 2.09], [2.68, 3.7, 2.69], [0.89, 1.95, 3.28], [2.68, 0.28, 3.81], [0.9, 4.24, 4.37], [2.69, 2.54, 4.94], [0.88, 0.84, 5.52], [2.7, 4.8, 6.07], [0.9, 3.1, 6.62], [2.7, 1.4, 7.18], [0.92, 5.35, 7.75], [2.71, 3.67, 8.32], [0.93, 1.94, 8.82], [2.65, 0.3, 9.49], [0.9, 4.26, 10.02], [2.63, 2.48, 10.48], [0.96, 0.85, 11.67], [2.62, 4.67, 11.64], [2.65, 2.49, 12.8], [0.89, 4.25, 13.25], [2.66, 0.29, 13.77], [0.93, 1.93, 14.43], [2.7, 3.67, 14.95], [0.91, 5.35, 15.51], [2.7, 1.39, 16.08], [0.9, 3.1, 16.65], [2.69, 4.8, 17.2], [0.89, 0.83, 17.75], [2.68, 2.54, 18.32], [0.9, 4.24, 18.9], [2.68, 0.27, 19.46], [0.89, 1.95, 19.99], [2.68, 3.7, 20.58], [0.9, 5.36, 21.18], [0.89, 11.01, 2.09], [2.68, 9.35, 2.7], [0.9, 7.61, 3.28], [2.69, 5.93, 3.82], [0.89, 9.89, 4.37], [2.69, 8.19, 4.96], [0.91, 6.49, 5.52], [2.68, 10.45, 6.06], [0.89, 8.76, 6.61], [2.71, 7.06, 7.24], [0.88, 11.01, 7.76], [2.67, 9.34, 8.3], [0.88, 7.59, 8.81], [2.68, 5.92, 9.53], [0.9, 9.94, 10.02], [4.47, 8.55, 11.61], [0.86, 6.48, 11.7], [2.73, 10.37, 11.63], [2.51, 8.13, 12.82], [0.9, 9.91, 13.26], [2.68, 5.91, 13.75], [0.88, 7.59, 14.44], [2.67, 9.34, 14.97], [0.89, 11.01, 15.51], [2.71, 7.05, 16.04], [0.89, 8.75, 16.65], [2.68, 10.45, 17.21], [0.9, 6.49, 17.75], [2.69, 8.18, 18.31], [0.89, 9.89, 18.9], [2.68, 5.93, 19.45], [0.9, 7.6, 19.99], [2.68, 9.35, 20.57], [0.9, 11.01, 21.18], [4.47, 11.01, 2.1], [6.26, 9.35, 2.7], [4.47, 7.61, 3.28], [6.26, 5.93, 3.81], [4.47, 9.89, 4.38], [6.25, 8.19, 4.96], [4.47, 6.49, 5.52], [6.27, 10.45, 6.06], [4.47, 8.75, 6.66], [6.23, 7.06, 7.24], [4.47, 11.04, 7.7], [6.28, 9.33, 8.3], [4.47, 7.63, 9.03], [6.26, 5.93, 9.53], [4.47, 10.06, 9.88], [6.47, 8.13, 10.46], [4.46, 6.25, 11.67], [6.22, 10.36, 11.63], [6.44, 8.12, 12.82], [4.47, 10.03, 13.39], [6.26, 5.9, 13.75], [4.47, 7.62, 14.26], [6.27, 9.33, 14.97], [4.47, 11.04, 15.56], [6.24, 7.05, 16.03], [4.47, 8.74, 16.61], [6.26, 10.45, 17.21], [4.47, 6.48, 17.74], [6.25, 8.18, 18.31], [4.47, 9.89, 18.89], [6.26, 5.93, 19.45], [4.47, 7.6, 19.98], [6.26, 9.35, 20.57], [4.47, 11.01, 21.17], [2.48, 8.13, 10.46], [-0.84, 8.12, 10.5]], "top_of_the_easiest_route_A": [[-0.89, 10.37, 0.0], [-2.68, 6.55, 0.0], [-2.68, 8.78, 1.15], [-0.89, 7.06, 1.56], [-0.89, 7.06, 21.7], [-2.68, 8.78, 22.12], [2.68, 4.71, 0.0], [0.89, 0.9, 0.0], [0.89, 3.13, 1.15], [2.68, 1.4, 1.56], [2.68, 1.4, 21.7], [0.89, 3.13, 22.12], [2.68, 10.37, 0.0], [0.89, 6.55, 0.0], [0.89, 8.78, 1.15], [2.68, 7.06, 1.56], [2.68, 7.06, 21.7], [0.89, 8.78, 22.12], [6.26, 10.37, 0.0], [4.47, 6.55, 0.0], [4.47, 8.78, 1.15], [6.26, 7.06, 1.56], [6.26, 7.06, 21.7], [4.47, 8.78, 22.12], [-2.69, 11.0, 2.08], [-0.89, 9.32, 2.69], [-2.68, 7.57, 3.27], [-0.89, 5.88, 3.82], [-2.68, 9.84, 4.35], [-0.89, 8.13, 4.94], [-2.68, 6.41, 5.51], [-0.89, 10.38, 6.02], [-2.68, 8.67, 6.6], [-0.89, 6.95, 7.18], [-2.67, 10.92, 7.75], [-0.89, 9.25, 8.23], [-2.72, 7.46, 8.81], [-0.89, 5.7, 9.4], [-2.6, 9.8, 10.01], [-2.76, 6.24, 11.32], [-0.89, 10.5, 11.72], [-2.15, 8.36, 12.17], [-2.74, 10.24, 13.38], [-0.89, 6.24, 13.51], [-2.67, 7.78, 14.43], [-0.89, 9.44, 14.87], [-2.7, 11.14, 15.57], [-0.89, 7.16, 16.03], [-2.68, 8.86, 16.64], [-0.89, 10.53, 17.19], [-2.67, 6.56, 17.73], [-0.89, 8.26, 18.31], [-2.68, 9.95, 18.89], [-0.89, 5.97, 19.44], [-2.68, 7.64, 19.98], [-0.89, 9.38, 20.58], [-2.68, 11.02, 21.17], [0.89, 5.34, 2.09], [2.68, 3.67, 2.69], [0.89, 1.92, 3.27], [2.68, 0.23, 3.81], [0.89, 4.18, 4.37], [2.68, 2.47, 4.93], [0.89, 0.76, 5.5], [2.69, 4.71, 6.05], [0.9, 3.0, 6.63], [2.67, 1.3, 7.18], [0.92, 5.22, 7.75], [2.71, 3.56, 8.31], [0.93, 1.84, 8.92], [2.65, 0.15, 9.47], [0.96, 4.06, 10.05], [2.78, 2.39, 10.51], [0.93, 0.98, 11.62], [2.81, 4.67, 11.61], [2.65, 2.61, 12.83], [0.87, 4.32, 13.17], [2.82, 0.41, 13.71], [0.91, 2.02, 14.36], [2.64, 3.82, 14.96], [0.84, 5.48, 15.44], [2.7, 1.5, 16.05], [0.89, 3.19, 16.61], [2.65, 4.88, 17.2], [0.91, 0.92, 17.77], [2.68, 2.6, 18.31], [0.89, 4.28, 18.89], [2.69, 0.32, 19.45], [0.9, 1.99, 19.99], [2.68, 3.72, 20.58], [0.89, 5.37, 21.17], [0.9, 11.0, 2.08], [2.69, 9.32, 2.69], [0.89, 7.57, 3.27], [2.68, 5.88, 3.81], [0.9, 9.84, 4.35], [2.69, 8.13, 4.93], [0.9, 6.41, 5.51], [2.68, 10.37, 6.05], [0.9, 8.67, 6.6], [2.7, 6.95, 7.18], [0.89, 10.92, 7.75], [2.66, 9.22, 8.31], [0.94, 7.46, 8.81], [2.72, 5.81, 9.47], [0.83, 9.8, 10.01], [2.59, 8.05, 10.51], [0.98, 6.24, 11.32], [2.57, 10.33, 11.61], [2.72, 8.26, 12.83], [0.96, 10.24, 13.37], [2.55, 6.06, 13.7], [0.9, 7.78, 14.43], [2.73, 9.47, 14.96], [0.92, 11.14, 15.57], [2.67, 7.15, 16.05], [0.9, 8.86, 16.64], [2.72, 10.54, 17.2], [0.88, 6.56, 17.73], [2.68, 8.26, 18.31], [0.9, 9.95, 18.89], [2.67, 5.97, 19.45], [0.89, 7.64, 19.98], [2.68, 9.38, 20.58], [0.9, 11.02, 21.17], [4.47, 11.0, 2.09], [6.26, 9.32, 2.7], [4.47, 7.57, 3.27], [6.26, 5.89, 3.79], [4.47, 9.84, 4.37], [6.26, 8.13, 4.95], [4.48, 6.42, 5.5], [6.26, 10.36, 6.07], [4.47, 8.65, 6.63], [6.26, 6.95, 7.21], [4.45, 10.87, 7.75], [6.26, 9.18, 8.3], [4.44, 7.49, 8.92], [6.26, 5.86, 9.48], [4.42, 9.72, 10.05], [6.26, 8.06, 10.47], [4.44, 6.63, 11.62], [6.26, 10.3, 11.56], [6.26, 8.19, 12.78], [4.5, 9.98, 13.17], [6.26, 6.07, 13.84], [4.47, 7.67, 14.36], [6.26, 9.44, 14.89], [4.54, 11.13, 15.44], [6.26, 7.16, 16.08], [4.48, 8.84, 16.61], [6.26, 10.53, 17.18], [4.46, 6.57, 17.77], [6.26, 8.25, 18.32], [4.48, 9.94, 18.89], [6.26, 5.97, 19.45], [4.47, 7.64, 19.99], [6.26, 9.38, 20.58], [4.47, 11.02, 21.17], [0.36, 8.36, 12.18], [-0.89, 7.92, 10.28]]}, "run_times": ["search for forms and paths on the learned potential PET-MAD, 20 runs (107 to 161 atoms): 2 to 2,228 s each on 8 vCPUs (AMD EPYC, Intel Xeon).", "search for forms and paths on the learned potential PET-MAD, 2 runs (159 to 161 atoms): 1,493 to 2,229 s each on 16 vCPUs (Intel Xeon).", "force constants on the learned potential PET-MAD, from which DFT's optimiser starts, 26 runs (159 to 161 atoms): 45 to 331 s each on 8 vCPUs (AMD EPYC, Intel Xeon).", "r²SCAN relaxations of forms, paths and saddles in the DFT code, 31 runs (159 to 161 atoms): 10 to 97 s each on one H100.", "r²SCAN single point, with a search for lower electronic states, in the DFT code, 35 runs (107 to 161 atoms): 34 to 70 s each on one H100.", "PBEsol stresses of the perfect crystal, for its lattice, in the DFT code (1 atoms): 4 s on 16 vCPUs (AMD EPYC).", "PBEsol single point, with a search for lower electronic states, in the DFT code, 12 runs (159 to 161 atoms): 25 to 34 s each on one H100.", "RPBE stresses of the perfect crystal, for its lattice, in the DFT code (1 atoms): 5 s on 16 vCPUs (AMD EPYC).", "RPBE single point, with a search for lower electronic states, in the DFT code, 12 runs (159 to 161 atoms): 27 to 36 s each on one H100.", "r²SCAN single point, with a search for lower electronic states, in the DFT code, 2 runs (108 to 160 atoms): 371 to 796 s each on 16 vCPUs (AMD EPYC).", "PBEsol single point, with a search for lower electronic states, in the DFT code (160 atoms): 453 s on 16 vCPUs (AMD EPYC).", "RPBE single point, with a search for lower electronic states, in the DFT code (160 atoms): 482 s on 16 vCPUs (AMD EPYC).", "r²SCAN relaxations of forms, paths and saddles in the DFT code, 7 runs (107 to 108 atoms): 175 to 398 s each on 8 vCPUs (AMD EPYC 9755).", "PBEsol single point, with a search for lower electronic states, in the DFT code, 4 runs (107 to 108 atoms): 311 to 682 s each on 8 vCPUs (AMD EPYC, AMD EPYC 9755).", "RPBE single point, with a search for lower electronic states, in the DFT code, 4 runs (107 to 108 atoms): 339 to 788 s each on 8 vCPUs (AMD EPYC, AMD EPYC 9755)."]}